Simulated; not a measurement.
{"formula": "Na3LiAt4", "space_group": "Cmmm", "property": "Bader charges", "method": {"name": "r²SCAN+rVV10, with Bader's analysis of the density", "program": "our DFT code", "known_error": "In our tests on over 100 crystals, our DFT code's and VASP's mean charges of an element differed by 0.01 e in the median, and by about 0.3 e at most, in perchlorates, where our DFT code's match a calculation with all the electrons."}, "notes": ["A Bader charge is not an oxidation state: in a salt it's usually smaller, and in an alloy it also counts how the atoms share the space.", "Our own script averages the atoms' charges, and gives any maximum of the density on a bond between two like atoms of a non-metal or metalloid to those atoms.", "The values leave out spin–orbit coupling.", "The remaining notes are on the crystal's structure and ground state.", "Nearly all the compounds of At from which the hull is built are copies of like elements' compounds, so a missing competing phase is likelier than usual.", "Spin–orbit coupling, left out unless a result names it, is strong in At. In our r²SCAN tests it raised four astatides' formation energies by 0.2 eV per At atom, lowered KAtF₄'s by as much, and narrowed the astatides' gaps by up to 0.9 eV.", "The gap in r²SCAN+rVV10 is typically 20 to 30% too narrow, by our tests.", "With spin–orbit coupling a gap in r²SCAN+rVV10 is usually too narrow, so it needn't be nearer the real one than the gap without."], "structure": {"cell": {"a": 9.193, "b": 12.975, "c": 4.58}, "sites": [["Na", "2a", 0, 0, 0], ["Na", "4f", 0.25, 0.25, 0.5], ["Li", "2b", 0.5, 0, 0], ["At", "4h", 0.2612, 0, 0.5], ["At", "4i", 0, 0.256, 0]], "relaxed_in": "r²SCAN+rVV10", "starting_structure": "a guess, made by putting other elements into another crystal's structure, with its cell estimated from like compounds, by learned potentials and a fit to DFT's volumes"}, "values": {"mean_charges_e": {"Na": 0.86, "Li": 0.91, "At": -0.87}, "mean_basin_volumes_Å3": {"Na": 10.4, "Li": 4.7, "At": 59.4}}, "ground_state": {"method": "r²SCAN+rVV10", "program": "our DFT code", "energy_above_hull_meV_per_atom": 7, "magnetic_order": "none"}, "run_times": {"this_property": ["Our DFT code, r²SCAN+rVV10 single point with Bader charges (8 atoms, 128 k-points): 47 s on 4 vCPUs (Intel Xeon)."]}}